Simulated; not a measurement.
{"material": "Pm-3m PrHg(111) on P-6m2 InSe(0001)", "family": "metals on semiconductors and insulators", "design": {"substrate": "InSe P-6m2", "film": "PrHg", "fit": 1}, "method": "One abrupt interface between two stoichiometric slabs in vacuum, at 0 K, with the film strained to the substrate. Indices are on the axes of each space group's standard setting. Each crystal was relaxed beforehand in r²SCAN+rVV10 in VASP. The learned potential PET-MAD ranked its faces and endings, and with D3 chose the arrangement, and but for magnetic metals and some other magnets set the film's thinning and inner displacements and each slab's far face, which DFT holds as they are. r²SCAN+rVV10 in our DFT code (PAW, 480 eV, dipole correction) relaxed up to 6 Å on each side of the interface, and the same atoms of each slab alone, for up to three pairs of endings. The values are those of the pair with the highest work of separation less the cost of its two cuts, which is the potential's less what the bare slabs gain in DFT. Band edges are those of the unstrained bulk crystals in HSE06, plus any spin–orbit shift from r²SCAN in VASP, lined up by the atoms' potentials in each slab's middle, and followed to the interface along any field there.", "check_against_measurements": {"summary": "The barriers were compared with published measurements on 249 pairs, whatever face was measured and with a pair's two barriers related by its measured gap, and were 0.45 eV off for electrons and 0.53 for holes (root mean square), with the largest misses on wide gaps. Their differences between two substrates under one metal beat predicting none, though for electrons only narrowly without the gaps of over 5 eV, but those between two metals on one substrate didn't: they were 0.44 eV off against 0.38, though 70% of those measured at 0.2 eV or more had the right sign. The works were compared with those of 62 pairs, mostly from liquid drops on ceramics or glass and then raised by 28% (the median by which the solid metals' calculated surface energies exceed their liquids' measured surface tensions), and were 0.76 J/m² too high on average, most of all on nitrides, SiC and diamond, and their differences were worse than predicting none (1.04 against 0.54 J/m²). The dipole is unchecked. Where two metals' barriers were calculated to differ by 0.65 eV or more, the measured difference was typically a third of that, so a ranking of metals is the calculation's, and may not hold in real contacts. The 25 electron barriers that were calculated at 0.6 eV or less, with 1.5 eV or more for holes, were 0.5 eV too low on average. About a fifth of the library was added after this comparison: most of its magnets, ordered alloys and semimetals, every crystal of over 24 atoms, and those with Pr, Nd or a noble gas. Eleven electron barriers with those metals, seven of them Cr's, were then 0.77 eV off, or 0.43 without Cr on BN, which was 2.2 eV too low. Three more were stopped unfinished.", "properties": {"electron barrier": {"bar": "missed, with an error in a change of substrate of 0.63 eV, against a bar of 0.40 and 1.31 for predicting no change", "least_change_taken_as_resolved": "0.65 eV"}, "hole barrier": {"bar": "missed, with an error in a change of substrate of 0.80 eV, against a bar of 0.40 and 1.71 for predicting no change", "least_change_taken_as_resolved": "0.8 eV"}}, "failed": {"a barrier's change between two metals on one substrate": "an error of 0.44 eV, against a bar of 0.40 and 0.38 for predicting no change", "work of separation": "an error in a change of 1.04 J/m², against a bar of 0.45 and 0.54 for predicting no change"}}, "known_limit": "Against measurements of liquid metals on crystals with a gap, this method's works of separation did worse than predicting no change. They are those of ideal, clean faces, and can be many times the measured ones, above all on diamond, SiC and nitrides.", "warnings": ["The 4f electrons of Pr are held in the core, as for a trivalent atom, by pslibrary's PAW files with an added f projector that was set by agreement with VASP.", "Nothing tests how far the two crystals would react in time, or whether this interface could be grown. Other faces, endings or oxygen contents can give very different values."], "caution": "Some of these results are doubtful; see the notes after them.", "substrate": {"formula": "InSe", "space_group": "P-6m2", "lattice_lengths_A": [4.026, 4.026, 16.891], "face": "(0001)", "cells_in_the_ending": 1, "outer_planes_before_relaxing": "Se, In at 1.3 Å", "on_the_relaxed_bare_face": "each element's outermost atom lies at a depth of 0.0 Å for Se and 1.3 Å for In", "hse06_gap_eV": 1.1, "r2scan_rvv10_gap_without_spin_orbit_coupling_eV": 0.79, "spin_orbit_coupling_included": true, "bare_ionisation_energy_eV": 5.66, "bare_electron_affinity_eV": 4.56}, "film": {"formula": "PrHg", "space_group": "Pm-3m", "lattice_lengths_A": [3.825, 3.825, 3.825], "face": "(111)", "cells_in_the_ending": 1, "outer_planes_before_relaxing": "Pr, Hg at 1.1 Å, Pr at 2.2 Å", "on_the_relaxed_bare_face": "each element's outermost atom lies at a depth of 0.0 Å for Pr and 0.7 Å for Hg", "note": "The lattice lengths are the unstrained crystal's, and the bare levels the strained film's.", "bare_work_function_eV": 2.61}, "fit": "4 cells of PrHg(111) on 7 of InSe(0001), with [01-1] along [5-4-10], in 98.3 Å² and 160 atoms; the film is strained by −1.6% and −1.6% in the plane and +1.7% along its normal", "values": {"electron_barrier_eV": 0.84, "hole_barrier_eV": 0.27, "work_of_separation_J_per_m2": 1.95, "shortest_distance_across_A": 2.84, "interface_dipole_eV": -2.78}, "standard_errors": {}, "definitions": {"electron_barrier_eV": "The substrate's conduction edge less the Fermi level.", "hole_barrier_eV": "The Fermi level less the substrate's valence edge.", "work_of_separation_J_per_m2": "The energy to part the interface into two relaxed slabs, with the film still strained.", "shortest_distance_across_A": "The shortest distance between an atom of the substrate and one of the film.", "interface_dipole_eV": "How far joining raises the film's levels against the substrate's, from where a common vacuum level puts them."}, "search": ["the learned potential PET-MAD, with D3's dispersion, relaxed 32 placings of 2 pairs of endings, and has a work of separation of 2.12 J/m² for this one", "InSe ends, before relaxing and in one cell of its face, in Se, In at 1.3 Å", "PrHg ends, before relaxing and in one cell of its face, in Pr, Hg at 1.1 Å, Pr at 2.2 Å", "the potential has no spin, and was given La in place of Pr"], "other_endings": [], "bonding": "shortest distance across 2.84 Å (Hg–Se, the film's atom first); contacts within 1.17 times their covalent radii and 0.7 Å of both atoms' shortest: Hg–Se 1.0 per nm² at 2.84 Å, Pr–Se 21.4 per nm² at 2.87–3.23 Å, Pr–In 6.1 per nm² at 3.33–3.71 Å", "structure": {"cell_A": [[-2.013, 10.46, 0.0], [-8.052, -6.973, 0.0], [0.0, 0.0, 60.48]], "symbols": "Se In In Se Se In In Se Se In In Se Se In In Se Se In In Se Se In In Se Se In In Se Se In In Se Se In In Se Se In In Se Se In In Se Se In In Se Se In In Se Se In In Se Se In In Se Se In In Se Se In In Se Se In In Se Se In In Se Se In In Se Se In In Se Se In In Se Se In In Se Se In In Se Se In In Se Se In In Se Se In In Se Se In In Se Hg Pr Hg Pr Hg Pr Hg Pr Hg Pr Hg Pr Hg Pr Hg Pr Hg Pr Hg Pr Hg Pr Hg Pr Hg Pr Hg Pr Hg Pr Hg Pr Hg Pr Hg Pr Hg Pr Hg Pr Hg Pr Hg Pr Hg Pr Hg Pr", "substrate_atoms": 112, "positions_from_the_learned_potential_A": [[-6.03, -3.48, 7.36], [-6.03, -1.16, 8.63], [-6.04, -1.16, 11.42], [-6.04, -3.49, 12.69], [-4.03, -2.32, 15.81], [-6.04, -3.49, 17.08], [-6.04, -3.49, 19.87], [-4.03, -2.32, 21.13], [-6.04, -3.49, 24.26], [-6.04, -1.16, 25.52], [-6.04, -1.16, 28.31], [-6.04, -3.49, 29.58], [-4.03, -2.32, 32.7], [-6.06, -3.49, 33.98], [-7.01, -3.37, 36.62], [-2.49, -1.26, 37.85], [-8.05, 0.01, 7.36], [-8.05, 2.33, 8.63], [-8.05, 2.32, 11.42], [-8.05, -0.0, 12.69], [-6.04, 1.16, 15.81], [-8.05, -0.0, 17.08], [-8.05, -0.0, 19.87], [-6.04, 1.16, 21.13], [-8.05, -0.0, 24.26], [-8.05, 2.32, 25.52], [-8.05, 2.32, 28.31], [-8.05, -0.0, 29.58], [-6.04, 1.16, 32.7], [-8.06, 0.01, 33.99], [-7.95, -0.42, 36.8], [-6.05, 1.43, 37.86], [-4.02, 0.01, 7.36], [-4.02, 2.33, 8.63], [-4.03, 2.32, 11.42], [-4.03, -0.0, 12.69], [-2.01, 1.16, 15.81], [-4.03, -0.0, 17.08], [-4.03, -0.0, 19.87], [-2.01, 1.16, 21.13], [-4.03, -0.0, 24.26], [-4.03, 2.32, 25.52], [-4.03, 2.32, 28.31], [-4.03, -0.0, 29.58], [-2.01, 1.16, 32.7], [-4.04, -0.01, 33.87], [-3.55, 0.78, 36.43], [-0.51, 1.5, 39.96], [-6.03, 3.49, 7.36], [-6.03, 5.82, 8.63], [-6.04, 5.81, 11.42], [-6.04, 3.49, 12.69], [-4.03, 4.65, 15.81], [-6.04, 3.49, 17.08], [-6.04, 3.49, 19.87], [-4.03, 4.65, 21.13], [-6.04, 3.49, 24.26], [-6.04, 5.81, 25.52], [-6.04, 5.81, 28.31], [-6.04, 3.49, 29.58], [-4.03, 4.65, 32.7], [-6.03, 3.5, 33.96], [-5.39, 3.98, 36.68], [-4.52, 3.82, 40.07], [-8.05, -6.97, 7.36], [-8.05, -4.64, 8.63], [-8.05, -4.65, 11.42], [0.0, 0.0, 12.69], [-8.05, 4.65, 15.81], [0.0, 0.0, 17.08], [0.0, 0.0, 19.87], [-8.05, 4.65, 21.13], [0.0, 0.0, 24.26], [-8.05, -4.65, 25.52], [-8.05, -4.65, 28.31], [0.0, 0.0, 29.58], [-8.05, 4.65, 32.7], [-0.05, 0.0, 34.06], [-1.86, 9.66, 36.91], [-7.25, 5.42, 38.05], [-2.01, 3.49, 7.36], [-2.01, 5.82, 8.63], [-2.01, 5.81, 11.42], [-2.01, 3.49, 12.69], [-8.05, -2.32, 15.81], [-2.01, 3.49, 17.08], [-2.01, 3.49, 19.87], [-8.05, -2.32, 21.13], [-2.01, 3.49, 24.26], [-2.01, 5.81, 25.52], [-2.01, 5.81, 28.31], [-2.01, 3.49, 29.58], [-8.05, -2.32, 32.7], [-2.02, 3.51, 34.03], [-1.95, 3.14, 36.92], [-5.49, -1.75, 40.03], [-4.02, 6.98, 7.36], [-2.01, -1.16, 8.63], [-2.01, -1.16, 11.42], [-4.03, 6.97, 12.69], [-2.01, 8.14, 15.81], [-4.03, 6.97, 17.08], [-4.03, 6.97, 19.87], [-2.01, 8.14, 21.13], [-4.03, 6.97, 24.26], [-2.01, -1.16, 25.52], [-2.01, -1.16, 28.31], [-4.03, 6.97, 29.58], [-2.01, 8.14, 32.7], [-3.96, 6.93, 34.04], [-3.03, 6.0, 36.68], [-1.71, 7.35, 40.03], [-0.53, 1.77, 53.12], [-5.56, -4.62, 52.22], [-8.58, 2.93, 51.12], [-0.53, 1.77, 49.87], [-5.57, -4.62, 48.78], [-8.59, 2.94, 47.57], [-0.53, 1.78, 46.45], [-5.55, -4.59, 45.33], [-8.55, 2.94, 44.19], [-0.48, 1.63, 42.83], [-5.51, -4.7, 42.01], [-7.97, 3.0, 39.63], [-5.56, 3.51, 53.12], [-2.54, 4.09, 52.22], [-3.55, 1.19, 51.12], [-5.57, 3.51, 49.87], [-2.55, 4.1, 48.78], [-3.55, 1.2, 47.57], [-5.57, 3.52, 46.45], [-2.55, 4.09, 45.4], [-3.54, 1.22, 43.95], [-5.52, 3.55, 42.82], [-2.41, 4.1, 42.28], [-3.61, 0.9, 39.78], [-1.54, 7.0, 53.12], [-6.57, 0.61, 52.22], [-7.58, -2.3, 51.12], [-1.54, 7.0, 49.87], [-6.57, 0.61, 48.78], [-7.58, -2.29, 47.57], [-1.54, 7.01, 46.45], [-6.54, 0.58, 45.32], [-7.58, -2.32, 44.05], [-1.52, 7.11, 42.91], [-6.53, 0.74, 42.0], [-8.45, -2.37, 39.54], [-4.55, -1.72, 53.12], [-1.54, -1.14, 52.22], [-4.56, 6.42, 51.12], [-4.56, -1.72, 49.87], [-1.54, -1.13, 48.78], [-4.56, 6.43, 47.57], [-4.56, -1.71, 46.45], [-1.57, -1.13, 45.33], [-4.54, 6.43, 43.98], [-4.67, -1.73, 42.83], [-1.76, -1.24, 42.0], [-4.98, 6.78, 39.55]], "relaxed_positions_A": [[-6.03, -3.48, 7.36], [-6.03, -1.16, 8.63], [-6.04, -1.16, 11.42], [-6.04, -3.49, 12.69], [-4.03, -2.32, 15.81], [-6.04, -3.49, 17.08], [-6.04, -3.49, 19.87], [-4.03, -2.32, 21.13], [-6.04, -3.49, 24.26], [-6.04, -1.16, 25.52], [-6.04, -1.16, 28.31], [-6.04, -3.49, 29.58], [-4.03, -2.32, 32.7], [-6.06, -3.5, 33.98], [-6.99, -3.35, 36.65], [-2.47, -1.26, 37.9], [-8.05, 0.01, 7.36], [-8.05, 2.33, 8.63], [-8.05, 2.32, 11.42], [-8.05, 0.0, 12.69], [-6.04, 1.16, 15.81], [-8.05, 0.0, 17.08], [-8.05, 0.0, 19.87], [-6.04, 1.16, 21.13], [-8.05, 0.0, 24.26], [-8.05, 2.32, 25.52], [-8.05, 2.32, 28.31], [-8.05, 0.0, 29.58], [-6.04, 1.16, 32.7], [-8.05, 0.01, 34.0], [-7.97, -0.39, 36.82], [-6.06, 1.42, 37.87], [-4.02, 0.01, 7.36], [-4.02, 2.33, 8.63], [-4.03, 2.32, 11.42], [-4.03, 0.0, 12.69], [-2.01, 1.16, 15.81], [-4.03, 0.0, 17.08], [-4.03, 0.0, 19.87], [-2.01, 1.16, 21.13], [-4.03, 0.0, 24.26], [-4.03, 2.32, 25.52], [-4.03, 2.32, 28.31], [-4.03, 0.0, 29.58], [-2.01, 1.16, 32.7], [-4.04, -0.0, 33.87], [-3.58, 0.77, 36.47], [-0.5, 1.48, 39.89], [-6.03, 3.49, 7.36], [-6.03, 5.82, 8.63], [-6.04, 5.81, 11.42], [-6.04, 3.49, 12.69], [-4.03, 4.65, 15.81], [-6.04, 3.49, 17.08], [-6.04, 3.49, 19.87], [-4.03, 4.65, 21.13], [-6.04, 3.49, 24.26], [-6.04, 5.81, 25.52], [-6.04, 5.81, 28.31], [-6.04, 3.49, 29.58], [-4.03, 4.65, 32.7], [-6.04, 3.5, 33.94], [-5.38, 4.0, 36.66], [-4.41, 3.83, 40.03], [-8.05, -6.97, 7.36], [-8.05, -4.64, 8.63], [-8.05, -4.65, 11.42], [0.0, 0.0, 12.69], [-8.05, 4.65, 15.81], [0.0, 0.0, 17.08], [0.0, 0.0, 19.87], [-8.05, 4.65, 21.13], [0.0, 0.0, 24.26], [-8.05, -4.65, 25.52], [-8.05, -4.65, 28.31], [0.0, 0.0, 29.58], [-8.05, 4.65, 32.7], [-0.04, -0.01, 34.08], [-1.87, 9.61, 36.91], [-7.22, 5.44, 38.09], [-2.01, 3.49, 7.36], [-2.01, 5.82, 8.63], [-2.01, 5.81, 11.42], [-2.01, 3.49, 12.69], [-8.05, -2.32, 15.81], [-2.01, 3.49, 17.08], [-2.01, 3.49, 19.87], [-8.05, -2.32, 21.13], [-2.01, 3.49, 24.26], [-2.01, 5.81, 25.52], [-2.01, 5.81, 28.31], [-2.01, 3.49, 29.58], [-8.05, -2.32, 32.7], [-2.01, 3.49, 34.03], [-2.01, 3.18, 36.98], [-5.43, -1.71, 39.99], [-4.02, 6.98, 7.36], [-2.01, -1.16, 8.63], [-2.01, -1.16, 11.42], [-4.03, 6.97, 12.69], [-2.01, 8.14, 15.81], [-4.03, 6.97, 17.08], [-4.03, 6.97, 19.87], [-2.01, 8.14, 21.13], [-4.03, 6.97, 24.26], [-2.01, -1.16, 25.52], [-2.01, -1.16, 28.31], [-4.03, 6.97, 29.58], [-2.01, 8.14, 32.7], [-3.97, 6.95, 34.02], [-2.95, 6.01, 36.66], [-1.83, 7.32, 39.93], [-0.55, 1.75, 52.83], [-5.59, -4.64, 51.93], [-8.61, 2.92, 50.82], [-0.56, 1.76, 49.58], [-5.59, -4.63, 48.48], [-8.61, 2.92, 47.28], [-0.56, 1.76, 46.16], [-5.59, -4.6, 45.12], [-8.62, 2.93, 43.99], [-0.53, 1.7, 42.75], [-5.56, -4.69, 41.87], [-8.04, 2.99, 39.64], [-5.58, 3.5, 52.83], [-2.57, 4.08, 51.93], [-3.57, 1.17, 50.82], [-5.59, 3.5, 49.58], [-2.57, 4.09, 48.48], [-3.58, 1.18, 47.28], [-5.59, 3.51, 46.16], [-2.6, 4.07, 45.18], [-3.58, 1.22, 43.78], [-5.59, 3.53, 42.72], [-2.5, 4.11, 42.12], [-3.63, 0.88, 39.81], [-1.56, 6.98, 52.83], [-6.59, 0.59, 51.93], [-7.6, -2.31, 50.82], [-1.56, 6.99, 49.58], [-6.6, 0.6, 48.48], [-7.6, -2.31, 47.28], [-1.56, 6.99, 46.16], [-6.55, 0.58, 45.14], [-7.59, -2.29, 43.89], [-1.54, 7.06, 42.79], [-6.56, 0.7, 41.89], [-8.42, -2.34, 39.51], [-4.58, -1.73, 52.83], [-1.56, -1.15, 51.93], [-4.58, 6.4, 50.82], [-4.58, -1.73, 49.58], [-1.56, -1.14, 48.48], [-4.58, 6.41, 47.28], [-4.58, -1.72, 46.16], [-1.59, -1.13, 45.13], [-4.55, 6.4, 43.88], [-4.66, -1.75, 42.78], [-1.71, -1.2, 41.9], [-4.98, 6.8, 39.66]], "largest_force_eV_per_A": 0.04}, "notes_on_the_results": {"warnings": ["The joined cell has rearranged, moving an atom of Se in InSe by 3.3 Å and an atom of Pr in PrHg by 1.3 Å, and another search could end elsewhere.", "The crystals have begun to react or mix, and the values include that. These atoms have lost at least half of their shortest bonds to their own crystal, and are bonded to the other: 3 Se of InSe (from In to Pr), 1 Se of InSe (from In to Hg), 1 In of InSe (from Se to Pr) and 3 Pr of PrHg (from Hg to Se)."]}, "run_times": ["structure search with the learned potential PET-MAD and D3 (160 atoms): 378 s on 16 vCPUs (AMD EPYC).", "r²SCAN+rVV10 potentials and edges of a bulk crystal in our DFT code (8 atoms): 7 s on 16 vCPUs (AMD EPYC).", "HSE06 band edges of a bulk crystal in our DFT code (8 atoms): 10 s on 16 vCPUs (AMD EPYC).", "r²SCAN+rVV10 relaxation of a slab in our DFT code, 3 runs (48 to 160 atoms): 265 to 1,010 s each on 16 vCPUs (Intel Xeon).", "r²SCAN+rVV10 single point of a slab in our DFT code (160 atoms): 1,003 s on 60 vCPUs (Intel Xeon).", "r²SCAN+rVV10 single point of a slab in our DFT code, 2 runs (48 to 112 atoms): 91 to 395 s each on 16 vCPUs (Intel Xeon)."]}